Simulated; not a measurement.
{"material": "Fm-3m TaN(100) on P6₃mc MgTe(10-10)", "family": "metals on semiconductors and insulators", "design": {"substrate": "MgTe", "film": "TaN Fm-3m", "fit": 1}, "method": "One abrupt interface between two stoichiometric slabs in vacuum, at 0 K, with the film strained to the substrate. Indices are on the axes of each space group's standard setting. Each crystal was relaxed beforehand in r²SCAN+rVV10 in VASP. The learned potential PET-MAD ranked its faces and endings, and with D3 chose the arrangement, and but for magnetic metals and some other magnets set the film's thinning and inner displacements and each slab's far face, which DFT holds as they are. r²SCAN+rVV10 in our DFT code (PAW, 480 eV, dipole correction) relaxed up to 6 Å on each side of the interface, and the same atoms of each slab alone, for up to three pairs of endings. The values are those of the pair with the highest work of separation less the cost of its two cuts, which is the potential's less what the bare slabs gain in DFT. Band edges are those of the unstrained bulk crystals in HSE06, plus any spin–orbit shift from r²SCAN in VASP, lined up by the atoms' potentials in each slab's middle, and followed to the interface along any field there.", "check_against_measurements": {"summary": "The barriers were compared with published measurements on 249 pairs, whatever face was measured and with a pair's two barriers related by its measured gap, and were 0.45 eV off for electrons and 0.53 for holes (root mean square), with the largest misses on wide gaps. Their differences between two substrates under one metal beat predicting none, though for electrons only narrowly without the gaps of over 5 eV, but those between two metals on one substrate didn't: they were 0.44 eV off against 0.38, though 70% of those measured at 0.2 eV or more had the right sign. The works were compared with those of 62 pairs, mostly from liquid drops on ceramics or glass and then raised by 28% (the median by which the solid metals' calculated surface energies exceed their liquids' measured surface tensions), and were 0.76 J/m² too high on average, most of all on nitrides, SiC and diamond, and their differences were worse than predicting none (1.04 against 0.54 J/m²). The dipole is unchecked. Where two metals' barriers were calculated to differ by 0.65 eV or more, the measured difference was typically a third of that, so a ranking of metals is the calculation's, and may not hold in real contacts. The 25 electron barriers that were calculated at 0.6 eV or less, with 1.5 eV or more for holes, were 0.5 eV too low on average. About a fifth of the library was added after this comparison: most of its magnets, ordered alloys and semimetals, every crystal of over 24 atoms, and those with Pr, Nd or a noble gas. Eleven electron barriers with those metals, seven of them Cr's, were then 0.77 eV off, or 0.43 without Cr on BN, which was 2.2 eV too low. Three more were stopped unfinished.", "properties": {"electron barrier": {"bar": "missed, with an error in a change of substrate of 0.63 eV, against a bar of 0.40 and 1.31 for predicting no change", "least_change_taken_as_resolved": "0.65 eV"}, "hole barrier": {"bar": "missed, with an error in a change of substrate of 0.80 eV, against a bar of 0.40 and 1.71 for predicting no change", "least_change_taken_as_resolved": "0.8 eV"}}, "failed": {"a barrier's change between two metals on one substrate": "an error of 0.44 eV, against a bar of 0.40 and 0.38 for predicting no change", "work of separation": "an error in a change of 1.04 J/m², against a bar of 0.45 and 0.54 for predicting no change"}}, "known_limit": "Against measurements of liquid metals on crystals with a gap, this method's works of separation did worse than predicting no change. They are those of ideal, clean faces, and can be many times the measured ones, above all on diamond, SiC and nitrides.", "warnings": ["Nothing tests how far the two crystals would react in time, or whether this interface could be grown. Other faces, endings or oxygen contents can give very different values."], "substrate": {"formula": "MgTe", "space_group": "P6_3mc", "lattice_lengths_A": [4.554, 4.554, 7.436], "face": "(10-10)", "cells_in_the_ending": 1, "outer_planes_before_relaxing": "MgTe, MgTe at 1.3 Å", "on_the_relaxed_bare_face": "each element's outermost atom lies at a depth of 0.0 Å for Te and 0.9 Å for Mg", "hse06_gap_eV": 3.11, "r2scan_rvv10_gap_without_spin_orbit_coupling_eV": 3.15, "spin_orbit_coupling_included": true, "bare_ionisation_energy_eV": 6.28, "bare_electron_affinity_eV": 3.17}, "film": {"formula": "TaN", "space_group": "Fm-3m", "lattice_lengths_A": [4.389, 4.389, 4.389], "face": "(100)", "cells_in_the_ending": 1, "outer_planes_before_relaxing": "TaN, TaN at 2.2 Å", "on_the_relaxed_bare_face": "each element's outermost atom lies at a depth of 0.0 Å for N and 0.3 Å for Ta", "note": "The lattice lengths are the unstrained crystal's, and the bare levels the strained film's.", "bare_work_function_eV": 2.9}, "fit": "10 cells of TaN(100) on 3 of MgTe(10-10), with [001] along [1-210], in 101.6 Å² and 180 atoms; the film is strained by +3.8% and +1.7% in the plane and −0.9% along its normal", "values": {"electron_barrier_eV": 1.08, "hole_barrier_eV": 2.03, "work_of_separation_J_per_m2": 0.87, "shortest_distance_across_A": 2.14, "interface_dipole_eV": -1.34}, "standard_errors": {}, "definitions": {"electron_barrier_eV": "The substrate's conduction edge less the Fermi level.", "hole_barrier_eV": "The Fermi level less the substrate's valence edge.", "work_of_separation_J_per_m2": "The energy to part the interface into two relaxed slabs, with the film still strained.", "shortest_distance_across_A": "The shortest distance between an atom of the substrate and one of the film.", "interface_dipole_eV": "How far joining raises the film's levels against the substrate's, from where a common vacuum level puts them."}, "search": ["the learned potential PET-MAD, with D3's dispersion, relaxed 32 placings, and has a work of separation of 0.77 J/m² for this one", "MgTe ends, before relaxing and in one cell of its face, in MgTe, MgTe at 1.3 Å", "TaN ends, before relaxing and in one cell of its face, in TaN, TaN at 2.2 Å"], "other_endings": [], "bonding": "shortest distance across 2.14 Å (N–Mg, the film's atom first); contacts within 1.17 times their covalent radii and 0.7 Å of both atoms' shortest: N–Mg 2.0 per nm² at 2.14–2.15 Å, Ta–Te 3.9 per nm² at 2.93–3.37 Å, Ta–Mg 1.0 per nm² at 2.98 Å", "structure": {"cell_A": [[4.554, 0.0, 0.0], [0.0, 22.308, 0.0], [0.0, 0.0, 44.8]], "symbols": "Mg Te Mg Te Mg Te Mg Te Mg Te Mg Te Mg Te Mg Te Mg Te Mg Te Mg Te Mg Te Mg Te Mg Te Mg Te Mg Te Mg Te Mg Te Mg Te Mg Te Mg Te Mg Te Mg Te Mg Te Mg Te Mg Te Mg Te Mg Te Mg Te Mg Te Ta N Ta N Ta N Ta N Ta N Ta N Ta N Ta N Ta N Ta N Ta N Ta N Ta N Ta N Ta N Ta N Ta N Ta N Ta N Ta N Ta N Ta N Ta N Ta N Ta N Ta N Ta N Ta N Ta N Ta N Ta N Ta N Ta N Ta N Ta N Ta N Ta N Ta N Ta N Ta N Ta N Ta N Ta N Ta N Ta N Ta N Ta N Ta N Ta N Ta N Ta N Ta N Ta N Ta N Ta N Ta N Ta N Ta N Ta N Ta N", "substrate_atoms": 60, "positions_from_the_learned_potential_A": [[0.0, 21.81, 7.85], [4.55, 4.42, 6.99], [2.28, 3.75, 8.41], [2.28, 0.88, 8.55], [2.28, 22.29, 11.21], [2.28, 4.64, 11.12], [0.0, 3.74, 12.46], [0.0, 0.95, 12.46], [4.55, 0.02, 15.09], [4.55, 4.66, 15.09], [2.28, 3.74, 16.41], [2.28, 0.95, 16.41], [2.28, 0.02, 19.03], [2.28, 4.66, 19.03], [4.55, 3.8, 20.31], [0.0, 1.03, 20.19], [0.03, 22.22, 22.65], [4.45, 4.56, 22.98], [2.16, 3.38, 24.06], [2.31, 0.57, 24.02], [0.0, 6.94, 7.85], [4.55, 11.86, 6.99], [2.28, 11.19, 8.41], [2.28, 8.32, 8.55], [2.28, 7.42, 11.21], [2.28, 12.07, 11.12], [0.0, 11.17, 12.46], [0.0, 8.38, 12.46], [4.55, 7.46, 15.09], [4.55, 12.1, 15.09], [2.28, 11.17, 16.41], [2.28, 8.38, 16.41], [2.28, 7.46, 19.03], [2.28, 12.1, 19.03], [4.55, 11.29, 20.47], [0.0, 8.47, 20.26], [0.02, 7.34, 22.74], [4.44, 12.18, 23.24], [2.14, 10.96, 24.43], [2.3, 8.28, 23.97], [0.0, 14.38, 7.85], [4.55, 19.3, 6.99], [2.28, 18.62, 8.41], [2.28, 15.75, 8.55], [2.28, 14.86, 11.21], [2.28, 19.51, 11.12], [0.0, 18.61, 12.46], [0.0, 15.82, 12.46], [4.55, 14.89, 15.09], [4.55, 19.54, 15.09], [2.28, 18.61, 16.41], [2.28, 15.82, 16.41], [2.28, 14.89, 19.03], [2.28, 19.54, 19.03], [4.55, 18.54, 20.34], [0.01, 15.76, 20.39], [0.03, 15.09, 23.11], [4.48, 19.53, 23.02], [2.19, 19.37, 24.54], [2.31, 16.48, 24.01], [4.42, 17.37, 37.49], [2.16, 17.37, 37.81], [2.39, 17.39, 35.57], [0.12, 17.39, 35.4], [4.45, 17.34, 33.25], [2.15, 17.33, 33.35], [2.42, 17.54, 31.15], [0.18, 17.57, 31.13], [4.39, 17.43, 28.96], [2.07, 17.43, 28.99], [2.37, 17.23, 26.87], [0.03, 17.42, 26.79], [4.42, 21.83, 37.49], [2.16, 21.83, 37.81], [2.39, 21.85, 35.57], [0.12, 21.85, 35.4], [4.45, 21.8, 33.25], [2.15, 21.79, 33.35], [2.42, 21.99, 31.13], [0.18, 22.02, 31.13], [4.38, 21.82, 28.96], [2.08, 21.86, 28.97], [2.37, 22.11, 26.86], [0.03, 21.95, 26.78], [2.15, 19.6, 37.49], [4.44, 19.6, 37.81], [0.12, 19.62, 35.57], [2.4, 19.62, 35.4], [2.17, 19.57, 33.25], [4.42, 19.56, 33.35], [4.39, 19.78, 31.13], [2.08, 19.77, 31.08], [2.41, 19.64, 28.87], [0.2, 19.62, 28.96], [4.43, 19.72, 26.9], [2.24, 19.68, 26.63], [4.42, 3.98, 37.49], [2.16, 3.98, 37.81], [2.39, 4.01, 35.57], [0.12, 4.01, 35.4], [4.45, 3.95, 33.25], [2.15, 3.95, 33.35], [2.42, 4.16, 31.17], [0.18, 4.19, 31.16], [4.39, 4.0, 29.02], [2.05, 4.01, 29.03], [2.38, 4.18, 26.97], [0.01, 4.11, 26.81], [2.15, 1.75, 37.49], [4.44, 1.75, 37.81], [0.12, 1.78, 35.57], [2.4, 1.78, 35.4], [2.17, 1.72, 33.25], [4.42, 1.72, 33.35], [4.37, 1.93, 31.15], [2.04, 1.94, 31.15], [2.39, 1.79, 29.02], [0.14, 1.76, 28.99], [4.4, 1.91, 26.96], [2.15, 1.94, 26.89], [4.42, 8.44, 37.49], [2.16, 8.44, 37.81], [2.39, 8.47, 35.57], [0.12, 8.47, 35.4], [4.45, 8.41, 33.25], [2.15, 8.41, 33.35], [2.41, 8.62, 31.14], [0.17, 8.65, 31.14], [4.37, 8.48, 28.98], [2.06, 8.48, 28.99], [2.36, 8.45, 26.86], [0.01, 8.54, 26.79], [2.15, 6.21, 37.49], [4.44, 6.21, 37.81], [0.12, 6.24, 35.57], [2.4, 6.24, 35.4], [2.17, 6.18, 33.25], [4.42, 6.18, 33.35], [4.36, 6.41, 31.15], [2.04, 6.4, 31.14], [2.38, 6.27, 29.01], [0.16, 6.25, 29.0], [4.4, 6.3, 26.96], [2.17, 6.31, 26.78], [4.42, 12.9, 37.49], [2.16, 12.91, 37.81], [2.39, 12.93, 35.57], [0.12, 12.93, 35.4], [4.45, 12.87, 33.25], [2.15, 12.87, 33.35], [2.42, 13.06, 31.16], [0.19, 13.11, 31.15], [4.39, 12.92, 29.01], [2.06, 12.95, 29.02], [2.38, 13.02, 27.0], [0.04, 13.0, 26.79], [2.15, 10.67, 37.49], [4.44, 10.68, 37.81], [0.12, 10.7, 35.57], [2.4, 10.7, 35.4], [2.17, 10.64, 33.25], [4.42, 10.64, 33.35], [4.38, 10.86, 31.14], [2.07, 10.85, 31.09], [2.38, 10.69, 28.91], [0.17, 10.7, 28.98], [4.4, 10.84, 26.94], [2.19, 10.78, 26.63], [2.15, 15.14, 37.49], [4.44, 15.14, 37.81], [0.12, 15.16, 35.57], [2.4, 15.16, 35.4], [2.17, 15.1, 33.25], [4.42, 15.1, 33.35], [4.37, 15.33, 31.15], [2.05, 15.32, 31.16], [2.4, 15.21, 29.04], [0.17, 15.18, 29.0], [4.39, 15.18, 26.97], [2.13, 15.12, 26.88]], "relaxed_positions_A": [[0.0, 21.81, 7.85], [4.55, 4.42, 6.99], [2.28, 3.75, 8.41], [2.28, 0.88, 8.55], [2.28, 22.29, 11.21], [2.28, 4.64, 11.12], [0.0, 3.74, 12.46], [0.0, 0.95, 12.46], [4.55, 0.02, 15.09], [4.55, 4.66, 15.09], [2.28, 3.74, 16.41], [2.28, 0.95, 16.41], [2.28, 0.02, 19.03], [2.28, 4.66, 19.03], [4.55, 3.75, 20.29], [0.0, 0.98, 20.23], [0.08, 22.31, 22.78], [4.39, 4.63, 22.87], [2.1, 3.62, 24.1], [2.37, 0.8, 24.06], [0.0, 6.94, 7.85], [4.55, 11.86, 6.99], [2.28, 11.19, 8.41], [2.28, 8.32, 8.55], [2.28, 7.42, 11.21], [2.28, 12.07, 11.12], [0.0, 11.17, 12.46], [0.0, 8.38, 12.46], [4.55, 7.46, 15.09], [4.55, 12.1, 15.09], [2.28, 11.17, 16.41], [2.28, 8.38, 16.41], [2.28, 7.46, 19.03], [2.28, 12.1, 19.03], [4.54, 11.27, 20.46], [-0.0, 8.47, 20.26], [-0.07, 7.39, 22.79], [4.34, 12.18, 23.19], [2.0, 10.99, 24.39], [2.2, 8.29, 24.03], [0.0, 14.38, 7.85], [4.55, 19.3, 6.99], [2.28, 18.62, 8.41], [2.28, 15.75, 8.55], [2.28, 14.86, 11.21], [2.28, 19.51, 11.12], [0.0, 18.61, 12.46], [0.0, 15.82, 12.46], [4.55, 14.89, 15.09], [4.55, 19.54, 15.09], [2.28, 18.61, 16.41], [2.28, 15.82, 16.41], [2.28, 14.89, 19.03], [2.28, 19.54, 19.03], [4.56, 18.59, 20.42], [0.02, 15.79, 20.41], [0.27, 15.02, 23.12], [4.55, 19.59, 23.13], [2.25, 19.22, 24.69], [2.56, 16.28, 24.14], [4.12, 17.55, 37.55], [1.86, 17.56, 37.87], [2.09, 17.58, 35.63], [-0.18, 17.58, 35.45], [4.15, 17.52, 33.3], [1.84, 17.52, 33.41], [2.23, 17.61, 31.21], [0.05, 17.6, 31.19], [4.2, 17.44, 29.06], [1.98, 17.67, 29.03], [2.06, 17.12, 26.96], [-0.27, 17.41, 26.93], [4.12, 22.02, 37.55], [1.86, 22.02, 37.87], [2.09, 22.04, 35.63], [-0.18, 22.04, 35.45], [4.15, 21.99, 33.3], [1.84, 21.98, 33.41], [2.15, 21.98, 31.24], [-0.15, 22.0, 31.14], [4.16, 21.93, 28.96], [1.86, 22.1, 29.05], [2.16, 22.38, 26.89], [-0.15, 22.19, 26.74], [1.84, 19.79, 37.55], [4.14, 19.79, 37.87], [-0.19, 19.81, 35.63], [2.1, 19.81, 35.45], [1.87, 19.76, 33.3], [4.12, 19.75, 33.41], [4.15, 19.73, 31.18], [1.85, 19.8, 31.1], [2.17, 19.92, 28.92], [-0.14, 19.64, 29.01], [4.3, 20.13, 26.98], [2.07, 19.89, 26.71], [4.12, 4.17, 37.55], [1.86, 4.17, 37.87], [2.09, 4.2, 35.63], [-0.18, 4.2, 35.45], [4.15, 4.14, 33.3], [1.84, 4.14, 33.41], [2.13, 4.06, 31.23], [-0.16, 4.26, 31.21], [4.12, 4.21, 29.07], [1.71, 4.19, 29.09], [2.16, 4.23, 27.01], [-0.28, 4.26, 26.83], [1.84, 1.94, 37.55], [4.14, 1.94, 37.87], [-0.19, 1.97, 35.63], [2.1, 1.96, 35.45], [1.87, 1.91, 33.3], [4.12, 1.91, 33.41], [4.09, 1.99, 31.22], [1.75, 1.88, 31.17], [2.11, 2.0, 29.03], [-0.15, 1.92, 29.04], [4.1, 2.03, 27.0], [1.85, 2.15, 26.86], [4.12, 8.63, 37.55], [1.86, 8.63, 37.87], [2.09, 8.66, 35.63], [-0.18, 8.66, 35.45], [4.15, 8.6, 33.3], [1.84, 8.6, 33.41], [2.18, 8.55, 31.26], [-0.11, 8.78, 31.17], [4.15, 8.58, 29.03], [1.85, 8.59, 29.08], [2.08, 8.66, 26.93], [-0.2, 8.63, 26.81], [1.84, 6.4, 37.55], [4.14, 6.4, 37.87], [-0.19, 6.43, 35.63], [2.1, 6.43, 35.45], [1.87, 6.37, 33.3], [4.12, 6.37, 33.41], [4.15, 6.56, 31.22], [1.86, 6.31, 31.21], [2.17, 6.4, 29.1], [-0.04, 6.39, 29.08], [4.18, 6.47, 27.05], [1.95, 6.42, 26.93], [4.12, 13.09, 37.55], [1.86, 13.1, 37.87], [2.09, 13.12, 35.63], [-0.18, 13.12, 35.45], [4.15, 13.06, 33.3], [1.84, 13.06, 33.41], [2.21, 13.02, 31.26], [-0.05, 13.25, 31.18], [4.16, 13.03, 29.04], [1.86, 13.06, 29.06], [2.05, 13.05, 27.03], [-0.29, 12.97, 26.78], [1.84, 10.86, 37.55], [4.14, 10.86, 37.87], [-0.19, 10.89, 35.63], [2.1, 10.89, 35.45], [1.87, 10.83, 33.3], [4.12, 10.83, 33.41], [4.26, 11.04, 31.25], [2.03, 10.79, 31.11], [2.11, 10.77, 28.9], [-0.12, 10.8, 29.07], [4.15, 10.82, 27.02], [1.94, 10.9, 26.54], [1.84, 15.32, 37.55], [4.14, 15.33, 37.87], [-0.19, 15.35, 35.63], [2.1, 15.35, 35.45], [1.87, 15.29, 33.3], [4.12, 15.29, 33.41], [4.2, 15.45, 31.21], [1.94, 15.31, 31.18], [2.14, 15.34, 29.01], [-0.07, 15.24, 29.05], [4.02, 15.16, 26.97], [1.77, 15.08, 26.86]], "largest_force_eV_per_A": 0.074}, "run_times": ["structure search with the learned potential PET-MAD and D3 (180 atoms): 341 s on 16 vCPUs (AMD EPYC).", "r²SCAN+rVV10 potentials and edges of a bulk crystal in our DFT code (4 atoms): 13 s on 16 vCPUs (AMD EPYC).", "HSE06 band edges of a bulk crystal in our DFT code (4 atoms): 11 s on 16 vCPUs (AMD EPYC).", "r²SCAN+rVV10 relaxation of a slab in our DFT code, 5 runs (60 to 180 atoms): 57 to 3,899 s each on 16 vCPUs (AMD EPYC, Intel Xeon).", "r²SCAN+rVV10 single point of a slab in our DFT code (180 atoms): 436 s on 60 vCPUs (Intel Xeon).", "r²SCAN+rVV10 single point of a slab in our DFT code, 2 runs (60 to 120 atoms): 78 to 226 s each on 16 vCPUs (AMD EPYC, Intel Xeon)."]}